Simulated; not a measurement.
{"material": "I4₁md NbAs(001) on I-42d CuBSe₂(110)", "family": "metals on semiconductors and insulators", "design": {"substrate": "CuBSe2", "film": "NbAs", "fit": 1}, "method": "One abrupt interface between two stoichiometric slabs in vacuum, at 0 K, with the film strained to the substrate. The bulk runs that line the slabs up are on that build too, but HSE06's edges are from an earlier one, and keep the places that they have there against the middle of r²SCAN+rVV10's gap. Indices are on the axes of each space group's standard setting. Each crystal was relaxed beforehand in r²SCAN+rVV10 in VASP. The learned potential PET-MAD ranked its faces and endings, and with D3 chose the arrangement, and but for magnetic metals and some other magnets set the film's thinning and inner displacements and each slab's far face, which DFT holds as they are. On earlier builds of our DFT code (PAW, 480 eV, dipole correction), r²SCAN+rVV10 first relaxed up to 6 Å on each side of the interface, and the same atoms of each slab alone, for up to three pairs of endings. The reported pair is the one that then had the highest work of separation less the cost of its two cuts, which is the potential's less what the bare slabs gain in DFT. The (001) of NbAs is cut with its metal outermost. Wherever its bare slab's outer plane isn't yet wholly of As, the method starts that slab again with its outer bilayer slid and turned over, so that each Nb lies over an atom of As in the next bilayer, and each As over one of Nb. The film is then joined to the substrate again. PET-MAD, with D3, tries 48 placings of the two relaxed slabs as rigid bodies, and r²SCAN+rVV10 relaxes the best. That cell ends 0.23 J/m² above the first, so the first is reported. In the reported joined cell, NbAs's outer plane is still wholly of Nb. The other bare slab is the search's own, and may not be its lowest. Band edges are those of the unstrained bulk crystals in HSE06, plus any spin–orbit shift, lined up by the atoms' potentials in each slab's middle, and followed to the interface along any field there. The spin–orbit shifts of CuBSe₂ are from r²SCAN in VASP.", "check_against_measurements": {"summary": "The barriers were compared with published measurements on 249 pairs, whatever face was measured and with a pair's two barriers related by its measured gap, and were 0.45 eV off for electrons and 0.53 for holes (root mean square), with the largest misses on wide gaps. Their differences between two substrates under one metal beat predicting none, though for electrons only narrowly without the gaps of over 5 eV, but those between two metals on one substrate didn't: they were 0.44 eV off against 0.38, though 70% of those measured at 0.2 eV or more had the right sign. The works were compared with those of 62 pairs, mostly from liquid drops on ceramics or glass and then raised by 28% (the median by which the solid metals' calculated surface energies exceed their liquids' measured surface tensions), and were 0.76 J/m² too high on average, most of all on nitrides, SiC and diamond, and their differences were worse than predicting none (1.04 against 0.54 J/m²). The dipole is unchecked. Where two metals' barriers were calculated to differ by 0.65 eV or more, the measured difference was typically a third of that, so a ranking of metals is the calculation's, and may not hold in real contacts. The 25 electron barriers that were calculated at 0.6 eV or less, with 1.5 eV or more for holes, were 0.5 eV too low on average. About a fifth of the library was added after this comparison: most of its magnets, ordered alloys and semimetals, every crystal of over 24 atoms, and those with Pr, Nd or a noble gas. Eleven electron barriers with those metals, seven of them Cr's, were then 0.77 eV off, or 0.43 without Cr on BN, which was 2.2 eV too low. Three more were stopped unfinished.", "properties": {"electron barrier": {"bar": "missed, with an error in a change of substrate of 0.63 eV, against a bar of 0.40 and 1.31 for predicting no change", "least_change_taken_as_resolved": "0.65 eV"}, "hole barrier": {"bar": "missed, with an error in a change of substrate of 0.80 eV, against a bar of 0.40 and 1.71 for predicting no change", "least_change_taken_as_resolved": "0.8 eV"}}, "failed": {"a barrier's change between two metals on one substrate": "an error of 0.44 eV, against a bar of 0.40 and 0.38 for predicting no change", "work of separation": "an error in a change of 1.04 J/m², against a bar of 0.45 and 0.54 for predicting no change"}}, "known_limit": "Against measurements of liquid metals on crystals with a gap, this method's works of separation did worse than predicting no change. They are those of ideal, clean faces, and can be many times the measured ones, above all on diamond, SiC and nitrides. Our DFT code often warns that a k-mesh, which is shifted off Γ, lacks the crystal's symmetry. For 107 bulk crystals with that warning, the HSE06 gaps were within 0.1 eV of VASP's. Its effect on the slabs is untested.", "warnings": ["Nothing tests how far the two crystals would react in time, or whether this interface could be grown. Other faces, endings or oxygen contents can give very different values."], "caution": "Some of these results are doubtful; see the notes after them.", "substrate": {"formula": "CuBSe2", "space_group": "I-42d", "lattice_lengths_A": [5.273, 5.273, 9.643], "face": "(110)", "cells_in_the_ending": 1, "outer_planes_before_relaxing": "CuBSe, Se at 0.3 Å, CuBSe at 2.0 Å, Se at 2.2 Å", "on_the_relaxed_bare_face": "each element's outermost atom lies at a depth of 0.0 Å for Se, 0.9 Å for Cu and 1.1 Å for B", "hse06_gap_eV": 2.34, "r2scan_rvv10_gap_without_spin_orbit_coupling_eV": 1.66, "spin_orbit_coupling_included": true, "bare_ionisation_energy_eV": 5.44, "bare_electron_affinity_eV": 3.1}, "film": {"formula": "NbAs", "space_group": "I4_1md", "lattice_lengths_A": [3.454, 3.454, 11.718], "face": "(001)", "cells_in_the_ending": 1, "outer_planes_before_relaxing": "Nb, As at 1.0 Å, Nb at 2.9 Å", "on_the_relaxed_bare_face": "each element's outermost atom lies at a depth of 0.0 Å for As and 1.0 Å for Nb", "note": "The lattice lengths are the unstrained crystal's, and the bare levels the strained film's.", "bare_work_function_eV": 4.46}, "fit": "12 cells of NbAs(001) on 4 of CuBSe₂(110), with [110] along [001], in 143.8 Å² and 256 atoms; the film is strained by +1.8% and −1.3% in the plane and −0.1% along its normal", "values": {"electron_barrier_eV": 1.42, "hole_barrier_eV": 0.92, "work_of_separation_J_per_m2": 0.53, "shortest_distance_across_A": 2.32, "interface_dipole_eV": -0.05}, "standard_errors": {}, "definitions": {"electron_barrier_eV": "The substrate's conduction edge less the Fermi level.", "hole_barrier_eV": "The Fermi level less the substrate's valence edge.", "work_of_separation_J_per_m2": "The energy to part the interface into two relaxed slabs, with the film still strained.", "shortest_distance_across_A": "The shortest distance between an atom of the substrate and one of the film.", "interface_dipole_eV": "How far joining raises the film's levels against the substrate's, from where a common vacuum level puts them."}, "search": ["the learned potential PET-MAD, with D3's dispersion, relaxed 32 placings, and has a work of separation of 2.50 J/m² for this one, against its own bare slabs", "CuBSe₂ ends, before relaxing and in one cell of its face, in CuBSe, Se at 0.3 Å, CuBSe at 2.0 Å, Se at 2.2 Å", "NbAs ends, before relaxing and in one cell of its face, in Nb, As at 1.0 Å, Nb at 2.9 Å"], "other_endings": [], "bonding": "shortest distance across 2.32 Å (Nb–B, the film's atom first); contacts within 1.17 times their covalent radii and 0.7 Å of both atoms' shortest: Nb–B 4.9 per nm² at 2.32–2.71 Å, Nb–Se 9.7 per nm² at 2.50–2.94 Å, Nb–Cu 5.6 per nm² at 2.60–2.95 Å, As–Cu 0.7 per nm² at 2.67 Å", "structure": {"cell_A": [[-7.628, 5.899, 0.0], [-9.125, -11.799, 0.0], [0.0, 0.0, 43.2]], "symbols": "Se Cu B Se Se Cu B Se Se Cu B Se Se Cu B Se Se Cu B Se Se Cu B Se Se Cu B Se Se Cu B Se Se Cu B Se Se Cu B Se Se Cu B Se Se Cu B Se Se Cu B Se Se Cu B Se Se Cu B Se Se Cu B Se Se Cu B Se Se Cu B Se Se Cu B Se Se Cu B Se Se Cu B Se Se Cu B Se Se Cu B Se Se Cu B Se Se Cu B Se Se Cu B Se Se Cu B Se Se Cu B Se Se Cu B Se Se Cu B Se Se Cu B Se Se Cu B Se Se Cu B Se Se Cu B Se Se Cu B Se Se Cu B Se Se Cu B Se Se Cu B Se Se Cu B Se Se Cu B Se As Nb As Nb As Nb As Nb As Nb As Nb As Nb As Nb As Nb As Nb As Nb As Nb As Nb As Nb As Nb As Nb As Nb As Nb As Nb As Nb As Nb As Nb As Nb As Nb As Nb As Nb As Nb As Nb As Nb As Nb As Nb As Nb As Nb As Nb As Nb As Nb As Nb As Nb As Nb As Nb As Nb As Nb As Nb As Nb As Nb As Nb As Nb As Nb", "substrate_atoms": 160, "positions_from_the_learned_potential_A": [[-5.43, -4.95, 7.1], [-7.23, -6.09, 8.03], [-5.09, -3.34, 8.1], [-9.34, -2.5, 7.75], [-6.32, -2.28, 9.3], [-4.69, -5.68, 9.26], [-8.3, -2.96, 9.48], [-8.48, -5.03, 9.68], [-9.19, -2.08, 11.18], [-5.29, -2.94, 11.36], [-7.62, -5.9, 11.35], [-5.62, -5.29, 11.49], [-8.67, -5.3, 13.03], [-8.38, -2.95, 13.21], [-4.56, -5.9, 13.21], [-6.18, -2.08, 13.38], [-5.41, -5.03, 14.9], [-7.61, -5.9, 15.07], [-5.33, -2.95, 15.07], [-9.44, -2.35, 15.24], [-6.39, -2.35, 16.76], [-4.56, -5.9, 16.93], [-8.38, -2.95, 16.93], [-8.46, -5.03, 17.11], [-9.22, -2.08, 18.63], [-5.33, -2.95, 18.8], [-7.61, -5.9, 18.8], [-5.62, -5.3, 18.97], [-8.68, -5.31, 20.48], [-8.34, -2.97, 20.62], [-4.57, -5.88, 20.68], [-6.16, -2.08, 20.87], [-5.36, -4.97, 22.44], [-7.54, -5.89, 22.44], [-5.3, -2.85, 22.6], [-9.49, -2.42, 22.61], [-6.5, -2.23, 24.3], [-10.59, -5.73, 24.51], [-8.66, -2.81, 24.49], [-8.14, -4.83, 24.49], [-6.96, 0.95, 7.1], [-8.76, -0.19, 8.03], [-6.63, 2.56, 8.1], [-3.24, -2.5, 7.75], [-7.85, 3.62, 9.3], [-6.22, 0.22, 9.26], [-9.83, 2.94, 9.48], [-10.01, 0.87, 9.68], [-3.1, -2.08, 11.18], [-6.83, 2.96, 11.36], [-9.15, -0.0, 11.35], [-7.16, 0.61, 11.49], [-10.2, 0.6, 13.03], [-2.28, -2.95, 13.21], [-6.1, 0.0, 13.21], [-7.71, 3.82, 13.38], [-6.94, 0.87, 14.9], [-9.14, 0.0, 15.07], [-6.86, 2.95, 15.07], [-3.34, -2.35, 15.24], [-7.92, 3.55, 16.76], [-6.1, 0.0, 16.93], [-2.28, -2.95, 16.93], [-9.99, 0.87, 17.11], [-3.13, -2.08, 18.63], [-6.86, 2.95, 18.8], [-9.14, 0.0, 18.8], [-7.15, 0.6, 18.97], [-10.23, 0.64, 20.46], [-2.35, -2.92, 20.72], [-6.09, -0.02, 20.64], [-7.78, 3.83, 20.8], [-6.97, 0.84, 22.29], [-9.12, -0.11, 22.33], [-6.94, 2.93, 22.42], [-3.34, -2.26, 22.79], [-7.93, 3.32, 24.27], [-4.65, -5.87, 24.63], [-2.4, -2.16, 24.65], [-9.9, 0.3, 24.48], [-9.99, -10.85, 7.1], [-2.67, -0.19, 8.03], [-9.66, -9.24, 8.1], [-4.77, 3.39, 7.75], [-10.88, -8.18, 9.3], [-9.25, -11.58, 9.26], [-12.86, -8.86, 9.48], [-3.91, 0.87, 9.68], [-13.75, -7.98, 11.18], [-9.86, -8.84, 11.36], [-3.05, -0.0, 11.35], [-1.06, 0.61, 11.49], [-4.11, 0.6, 13.03], [-12.94, -8.85, 13.21], [-9.12, -11.8, 13.21], [-10.74, -7.98, 13.38], [-9.97, -10.93, 14.9], [-3.05, 0.0, 15.07], [-9.89, -8.85, 15.07], [-4.87, 3.55, 15.24], [-10.95, -8.25, 16.76], [-0.0, 0.0, 16.93], [-12.94, -8.85, 16.93], [-3.9, 0.87, 17.11], [-13.79, -7.98, 18.63], [-9.89, -8.85, 18.8], [-3.05, 0.0, 18.8], [-1.06, 0.6, 18.97], [-4.13, 0.65, 20.44], [-12.99, -8.8, 20.78], [-16.73, -5.91, 20.64], [-10.76, -8.0, 20.89], [-9.82, -10.9, 22.37], [-2.91, 0.04, 22.3], [-9.8, -8.8, 22.58], [-5.03, 3.42, 22.86], [-10.59, -8.18, 24.37], [-6.08, 0.49, 24.46], [-4.99, 2.42, 24.68], [-3.6, 0.89, 24.43], [-11.52, -4.95, 7.1], [-13.33, -6.09, 8.03], [-11.19, -3.34, 8.1], [-7.8, -8.4, 7.75], [-12.42, -2.28, 9.3], [-10.79, -5.68, 9.26], [-14.39, -2.96, 9.48], [-14.57, -5.03, 9.68], [-7.66, -7.98, 11.18], [-11.39, -2.94, 11.36], [-13.71, -5.9, 11.35], [-11.72, -5.29, 11.49], [-14.76, -5.3, 13.03], [-6.84, -8.85, 13.21], [-10.66, -5.9, 13.21], [-12.27, -2.08, 13.38], [-11.51, -5.03, 14.9], [-13.71, -5.9, 15.07], [-11.42, -2.95, 15.07], [-7.9, -8.25, 15.24], [-12.48, -2.35, 16.76], [-10.66, -5.9, 16.93], [-6.84, -8.85, 16.93], [-14.55, -5.03, 17.11], [-7.69, -7.98, 18.63], [-11.42, -2.95, 18.8], [-13.71, -5.9, 18.8], [-11.72, -5.3, 18.97], [-14.73, -5.34, 20.51], [-14.48, -2.99, 20.64], [-10.67, -5.93, 20.66], [-12.3, -2.08, 20.8], [-11.52, -5.09, 22.39], [-13.72, -6.06, 22.54], [-11.42, -3.0, 22.44], [-7.86, -8.21, 22.68], [-12.62, -2.29, 24.03], [-1.24, -0.33, 24.33], [-6.98, -8.85, 24.45], [-14.51, -5.05, 24.52], [-3.06, 1.25, 36.1], [-10.66, -8.58, 35.18], [-12.38, -8.83, 33.18], [-10.47, -10.3, 32.21], [-10.68, -8.58, 30.26], [-3.03, 1.24, 29.3], [-4.75, 0.94, 27.42], [-2.85, -0.56, 26.43], [-6.49, 0.76, 36.1], [-4.97, 2.72, 35.18], [-6.68, 2.48, 33.18], [-4.78, 1.0, 32.21], [-4.95, 2.72, 30.26], [-6.5, 0.75, 29.31], [-8.2, 0.53, 27.32], [-6.29, -1.01, 26.62], [-6.88, 4.2, 36.1], [-14.48, -5.63, 35.18], [-16.19, -5.88, 33.18], [-14.29, -7.35, 32.21], [-14.48, -5.64, 30.26], [-6.84, 4.2, 29.29], [-8.53, 3.92, 27.38], [-6.59, 2.45, 26.39], [-2.68, -2.19, 36.1], [-1.15, -0.23, 35.18], [-2.87, -0.47, 33.18], [-8.59, 3.95, 32.21], [-1.15, -0.25, 30.26], [-2.67, -2.21, 29.3], [-4.37, -2.53, 27.33], [-10.07, 2.04, 26.31], [-6.1, -2.68, 36.1], [-4.58, -0.72, 35.18], [-6.3, -0.96, 33.18], [-4.39, -2.44, 32.21], [-4.57, -0.72, 30.26], [-6.1, -2.67, 29.3], [-7.86, -2.89, 27.44], [-6.09, -4.35, 26.36], [-9.53, -3.18, 36.1], [-8.01, -1.21, 35.18], [-9.73, -1.46, 33.18], [-7.82, -2.93, 32.21], [-8.04, -1.2, 30.26], [-9.57, -3.17, 29.34], [-11.3, -3.3, 27.35], [-9.43, -4.83, 26.65], [-9.92, 0.26, 36.1], [-8.39, 2.23, 35.18], [-10.11, 1.99, 33.18], [-8.2, 0.51, 32.21], [-8.4, 2.23, 30.26], [-9.94, 0.28, 29.26], [-11.72, 0.05, 27.25], [-9.66, -1.46, 26.33], [-5.72, -6.13, 36.1], [-4.19, -4.16, 35.18], [-5.91, -4.41, 33.18], [-11.63, 0.02, 32.21], [-4.2, -4.16, 30.26], [-5.73, -6.11, 29.27], [-7.47, -6.35, 27.37], [-13.31, -2.01, 26.46], [-9.15, -6.62, 36.1], [-7.62, -4.65, 35.18], [-9.34, -4.9, 33.18], [-7.43, -6.37, 32.21], [-7.64, -4.65, 30.26], [-9.17, -6.62, 29.3], [-10.86, -6.95, 27.32], [-8.84, -8.38, 26.39], [-12.57, -7.11, 36.1], [-11.05, -5.14, 35.18], [-12.77, -5.39, 33.18], [-10.86, -6.86, 32.21], [-11.07, -5.15, 30.25], [-12.58, -7.11, 29.28], [-14.24, -7.37, 27.29], [-12.41, -8.93, 26.3], [-12.96, -3.67, 36.1], [-11.44, -1.7, 35.18], [-13.15, -1.95, 33.18], [-11.25, -3.42, 32.21], [-11.46, -1.67, 30.26], [-12.96, -3.65, 29.32], [-14.69, -3.98, 27.45], [-12.73, -5.33, 26.5], [-8.76, -10.06, 36.1], [-7.24, -8.09, 35.18], [-8.95, -8.34, 33.18], [-14.67, -3.91, 32.21], [-7.25, -8.09, 30.26], [-8.79, -10.07, 29.31], [-10.45, -10.32, 27.3], [-16.16, -5.86, 26.43]], "relaxed_positions_A": [[-5.43, -4.95, 7.1], [-7.23, -6.09, 8.03], [-5.09, -3.34, 8.1], [-9.34, -2.5, 7.75], [-6.32, -2.28, 9.3], [-4.69, -5.68, 9.26], [-8.3, -2.96, 9.48], [-8.48, -5.03, 9.68], [-9.19, -2.08, 11.18], [-5.29, -2.94, 11.36], [-7.62, -5.9, 11.35], [-5.62, -5.29, 11.49], [-8.67, -5.3, 13.03], [-8.38, -2.95, 13.21], [-4.56, -5.9, 13.21], [-6.18, -2.08, 13.38], [-5.41, -5.03, 14.9], [-7.61, -5.9, 15.07], [-5.33, -2.95, 15.07], [-9.44, -2.35, 15.24], [-6.39, -2.35, 16.76], [-4.56, -5.9, 16.93], [-8.38, -2.95, 16.93], [-8.46, -5.03, 17.11], [-9.22, -2.08, 18.63], [-5.33, -2.95, 18.8], [-7.61, -5.9, 18.8], [-5.62, -5.3, 18.97], [-8.68, -5.3, 20.47], [-8.33, -2.95, 20.64], [-4.56, -5.87, 20.68], [-6.14, -2.09, 20.87], [-5.34, -4.99, 22.43], [-7.56, -5.88, 22.43], [-5.29, -2.87, 22.6], [-9.46, -2.42, 22.65], [-6.44, -2.31, 24.32], [-10.72, -5.78, 24.53], [-8.7, -2.86, 24.54], [-8.08, -4.87, 24.52], [-6.96, 0.95, 7.1], [-8.76, -0.19, 8.03], [-6.63, 2.56, 8.1], [-3.24, -2.5, 7.75], [-7.85, 3.62, 9.3], [-6.22, 0.22, 9.26], [-9.83, 2.94, 9.48], [-10.01, 0.87, 9.68], [-3.1, -2.08, 11.18], [-6.83, 2.96, 11.36], [-9.15, -0.0, 11.35], [-7.16, 0.61, 11.49], [-10.2, 0.6, 13.03], [-2.28, -2.95, 13.21], [-6.1, 0.0, 13.21], [-7.71, 3.82, 13.38], [-6.94, 0.87, 14.9], [-9.14, 0.0, 15.07], [-6.86, 2.95, 15.07], [-3.34, -2.35, 15.24], [-7.92, 3.55, 16.76], [-6.1, 0.0, 16.93], [-2.28, -2.95, 16.93], [-9.99, 0.87, 17.11], [-3.13, -2.08, 18.63], [-6.86, 2.95, 18.8], [-9.14, 0.0, 18.8], [-7.15, 0.6, 18.97], [-10.22, 0.65, 20.46], [-2.33, -2.9, 20.73], [-6.09, -0.03, 20.64], [-7.75, 3.82, 20.81], [-6.94, 0.82, 22.3], [-9.1, -0.12, 22.33], [-6.88, 2.93, 22.42], [-3.31, -2.28, 22.81], [-7.85, 3.31, 24.27], [-4.59, -5.84, 24.68], [-2.35, -2.22, 24.69], [-9.84, 0.31, 24.5], [-9.99, -10.85, 7.1], [-2.67, -0.19, 8.03], [-9.66, -9.24, 8.1], [-4.77, 3.39, 7.75], [-10.88, -8.18, 9.3], [-9.25, -11.58, 9.26], [-12.86, -8.86, 9.48], [-3.91, 0.87, 9.68], [-13.75, -7.98, 11.18], [-9.86, -8.84, 11.36], [-3.05, -0.0, 11.35], [-1.06, 0.61, 11.49], [-4.11, 0.6, 13.03], [-12.94, -8.85, 13.21], [-9.12, -11.8, 13.21], [-10.74, -7.98, 13.38], [-9.97, -10.93, 14.9], [-3.05, 0.0, 15.07], [-9.89, -8.85, 15.07], [-4.87, 3.55, 15.24], [-10.95, -8.25, 16.76], [0.0, 0.0, 16.93], [-12.94, -8.85, 16.93], [-3.9, 0.87, 17.11], [-13.79, -7.98, 18.63], [-9.89, -8.85, 18.8], [-3.05, 0.0, 18.8], [-1.06, 0.6, 18.97], [-4.12, 0.64, 20.44], [-12.98, -8.8, 20.77], [-16.72, -5.91, 20.64], [-10.76, -7.99, 20.88], [-9.83, -10.91, 22.35], [-2.91, -0.01, 22.3], [-9.78, -8.79, 22.56], [-4.98, 3.43, 22.86], [-10.58, -8.2, 24.37], [-5.96, 0.46, 24.46], [-4.95, 2.4, 24.7], [-3.54, 0.89, 24.45], [-11.52, -4.95, 7.1], [-13.33, -6.09, 8.03], [-11.19, -3.34, 8.1], [-7.8, -8.4, 7.75], [-12.42, -2.28, 9.3], [-10.79, -5.68, 9.26], [-14.39, -2.96, 9.48], [-14.57, -5.03, 9.68], [-7.66, -7.98, 11.18], [-11.39, -2.94, 11.36], [-13.71, -5.9, 11.35], [-11.72, -5.29, 11.49], [-14.76, -5.3, 13.03], [-6.84, -8.85, 13.21], [-10.66, -5.9, 13.21], [-12.27, -2.08, 13.38], [-11.51, -5.03, 14.9], [-13.71, -5.9, 15.07], [-11.42, -2.95, 15.07], [-7.9, -8.25, 15.24], [-12.48, -2.35, 16.76], [-10.66, -5.9, 16.93], [-6.84, -8.85, 16.93], [-14.55, -5.03, 17.11], [-7.69, -7.98, 18.63], [-11.42, -2.95, 18.8], [-13.71, -5.9, 18.8], [-11.72, -5.3, 18.97], [-14.73, -5.33, 20.5], [-14.46, -2.98, 20.64], [-10.67, -5.92, 20.67], [-12.28, -2.07, 20.81], [-11.51, -5.08, 22.38], [-13.72, -6.03, 22.53], [-11.4, -2.98, 22.47], [-7.84, -8.21, 22.67], [-12.6, -2.28, 24.08], [-1.21, -0.38, 24.31], [-7.02, -8.88, 24.48], [-14.53, -5.05, 24.51], [-3.09, 1.26, 36.18], [-10.69, -8.57, 35.26], [-12.41, -8.82, 33.26], [-10.51, -10.29, 32.29], [-10.71, -8.57, 30.33], [-3.06, 1.25, 29.35], [-4.77, 0.93, 27.44], [-2.82, -0.54, 26.45], [-6.52, 0.77, 36.18], [-5.0, 2.73, 35.26], [-6.72, 2.49, 33.26], [-4.81, 1.01, 32.29], [-4.97, 2.72, 30.32], [-6.51, 0.76, 29.36], [-8.23, 0.56, 27.38], [-6.37, -0.99, 26.62], [-6.91, 4.21, 36.18], [-14.51, -5.62, 35.26], [-16.23, -5.87, 33.26], [-14.32, -7.34, 32.29], [-14.5, -5.63, 30.33], [-6.87, 4.2, 29.35], [-8.53, 3.9, 27.4], [-6.58, 2.43, 26.37], [-2.71, -2.18, 36.18], [-1.18, -0.22, 35.26], [-2.9, -0.46, 33.26], [-8.62, 3.96, 32.29], [-1.17, -0.23, 30.32], [-2.69, -2.2, 29.35], [-4.42, -2.45, 27.39], [-10.17, 2.01, 26.37], [-6.14, -2.68, 36.18], [-4.61, -0.71, 35.26], [-6.33, -0.95, 33.26], [-4.42, -2.43, 32.29], [-4.59, -0.71, 30.33], [-6.13, -2.66, 29.38], [-7.88, -2.89, 27.5], [-6.05, -4.34, 26.41], [-9.56, -3.17, 36.18], [-8.04, -1.2, 35.26], [-9.76, -1.45, 33.26], [-7.85, -2.92, 32.29], [-8.06, -1.18, 30.33], [-9.59, -3.16, 29.41], [-11.35, -3.31, 27.41], [-9.47, -4.79, 26.59], [-9.95, 0.27, 36.18], [-8.43, 2.24, 35.26], [-10.14, 1.99, 33.26], [-8.24, 0.52, 32.29], [-8.42, 2.24, 30.33], [-9.97, 0.29, 29.33], [-11.75, 0.03, 27.3], [-9.7, -1.47, 26.38], [-5.75, -6.12, 36.18], [-4.23, -4.15, 35.26], [-5.94, -4.4, 33.26], [-11.66, 0.03, 32.29], [-4.23, -4.15, 30.32], [-5.76, -6.1, 29.34], [-7.53, -6.31, 27.42], [-13.34, -1.97, 26.48], [-9.18, -6.61, 36.18], [-7.65, -4.64, 35.26], [-9.37, -4.89, 33.26], [-7.46, -6.36, 32.29], [-7.66, -4.64, 30.34], [-9.2, -6.6, 29.37], [-10.88, -6.89, 27.35], [-8.86, -8.35, 26.39], [-12.6, -7.1, 36.18], [-11.08, -5.13, 35.26], [-12.8, -5.38, 33.26], [-10.89, -6.85, 32.29], [-11.1, -5.13, 30.33], [-12.6, -7.1, 29.34], [-14.26, -7.36, 27.35], [-12.43, -8.9, 26.34], [-12.99, -3.66, 36.18], [-11.47, -1.69, 35.26], [-13.18, -1.94, 33.26], [-11.28, -3.41, 32.29], [-11.49, -1.66, 30.33], [-13.0, -3.64, 29.39], [-14.71, -3.96, 27.48], [-12.75, -5.32, 26.53], [-8.79, -10.05, 36.18], [-7.27, -8.08, 35.26], [-8.98, -8.33, 33.26], [-14.71, -3.9, 32.29], [-7.28, -8.07, 30.33], [-8.81, -10.05, 29.37], [-10.45, -10.29, 27.35], [-16.21, -5.86, 26.46]], "largest_force_eV_per_A": 0.077}, "notes_on_the_results": {"warnings": ["The joined cell has rearranged, moving an atom of B in CuBSe₂ by 1.3 Å, and another search could end elsewhere.", "Alone, the slab of NbAs has rearranged, moving an atom of Nb by 2.1 Å. Its bare levels are that slab's, and the work is measured against it.", "The new slab is one more start, and not a search of the face's reconstructions, and the second joined cell is one more placing. A lower joined cell would have a higher work, and could have another line-up and dipole. The comparison with measurements had each search's own bare slabs and joined cell, so it doesn't test a work that is found this way."]}, "run_times": ["structure search with the learned potential PET-MAD and D3 (256 atoms): 547 s on 16 vCPUs (AMD EPYC).", "r²SCAN+rVV10 potentials and edges of a bulk crystal in our DFT code (8 atoms): 9 s on 16 vCPUs (AMD EPYC).", "HSE06 band edges of a bulk crystal in our DFT code (8 atoms): 15 s on 16 vCPUs (AMD EPYC).", "r²SCAN+rVV10 relaxation of a slab in our DFT code, 3 runs (96 to 256 atoms): 233 to 5,119 s each on 16 vCPUs (AMD EPYC, Intel Xeon).", "r²SCAN+rVV10 single point of a slab in our DFT code (256 atoms): 430 s on 60 vCPUs (AMD EPYC).", "r²SCAN+rVV10 single point of a slab in our DFT code, 2 runs (96 to 160 atoms): 101 to 297 s each on 16 vCPUs (AMD EPYC).", "r²SCAN+rVV10 single point of a slab in our DFT code, 2 runs (256 atoms): 228 to 304 s each on 32 vCPUs (AMD EPYC).", "r²SCAN+rVV10 single point of a slab in our DFT code (160 atoms): 213 s on 16 vCPUs (AMD EPYC).", "r²SCAN+rVV10 single point of a slab in our DFT code, 2 runs (96 atoms): 286 to 413 s each on 8 vCPUs (Intel Xeon).", "potentials and band edges of a bulk crystal in our DFT code, in r²SCAN+rVV10 (8 atoms): 18 s on 16 vCPUs (Intel Xeon).", "r²SCAN+rVV10 relaxation of a slab in our DFT code (96 atoms): 251 s on 16 vCPUs (AMD EPYC).", "search of a film's placings with the learned potential PET-MAD and D3 (256 atoms): 125 s on 16 vCPUs (AMD EPYC).", "r²SCAN+rVV10 relaxation of a slab in our DFT code (256 atoms): 451 s on 32 vCPUs (AMD EPYC).", "HSE06 band edges of CuBSe₂, at listed points and over the zone, in our DFT code (8 atoms): 20 s on 16 vCPUs (Intel Xeon)."]}